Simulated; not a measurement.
{"property": "nucleation of a metal on a surface: a small cluster, flat against heaped", "metal": "Nb", "atoms": 4, "substrate": "bare tetragonal W₂N(001), of the β-Mo₂N type", "series": ["Nb clusters on bare tetragonal W₂N(001), of the β-Mo₂N type, by the number of atoms", "Clusters of 4 atoms on bare tetragonal W₂N(001), of the β-Mo₂N type, by the metal", "Clusters of 4 Nb atoms, by the substrate"], "slab": "The slab was cut from the bulk crystal, with 4 atomic layers. The lowest 2 are held at the bulk's places. Its cell has 96 atoms. This ordered crystal is a model of the cubic phase, whose N atoms are disordered. So a structure in which the slab's atoms have moved far can count some of that gain as binding.", "method": "Plane-wave PAW DFT, with a dipole correction, a 3×3 k-mesh and 0.15 eV of Gaussian smearing, from which the energies are extrapolated to none. PBEsol (cutoff 510 eV) chose the structures. r²SCAN+rVV10 (510 eV) and RPBE (510 eV) relaxed those again wherever they give a value, with no wider search. All are on r²SCAN+rVV10's lattice. In the DFT code each final energy had a search for lower electronic states with collinear spins, which doesn't try every magnetic order. There is no spin–orbit, zero-point or thermal term, and no vibrations were calculated. The free atom is in each method's lowest state, which needn't be the real atom's.", "search": "The learned potentials PET-MAD-S v1.6.0 and PET-OMat-S v1.0.0 (with D3) and a third one relaxed 490 random, grown and altered starts, and any that split or came within 4.3 Å of its periodic image was dropped. PBEsol at 450 eV on a 2×2 k-mesh shifted off Γ began to relax 22 of their low structures, and went on with 9, of which 4 had the full settings. A potential also chose some of the relaxations' steps, but every structure here ends on DFT's own forces (at most 0.06 eV/Å, or 0.08 in the other relaxed methods). In r²SCAN+rVV10 the lone adatom is a lower one, at another site or spin than the one that is printed, from a separate search for its diffusion in the same cell. The clusters had no such search, so that is left out of the agreement on the binding's sign.", "definitions": "A cluster is heaped if an atom sits on top of others, or stands over 1.2 Å above one and clearly further from the slab, so an upright one counts. Any other is called flat, and can be tilted, puckered or even three-dimensional. Either may be a saddle. One under which a bond of the slab has parted counts apart, as reacted. Reactions, alloying and defects weren't searched for. But for their difference, the energies are of the lower of flat and heaped, and a positive binding is a gain.", "known_errors": "This method missed our own marks against measurements. In r²SCAN+rVV10, dimers' binding on metals had a median error of 47% (0.09 eV; always guessing the measured median gives 34%), too strong in 6 of 14, with the right sign in 10 of 11 changes over 0.1 eV. Lone atoms' binding, nearly all on metals, had a median error of 26% (0.53 eV; always guessing the measured median gives 15%), too strong in 21 of 26, with the right sign in 48 of 62 changes over 0.1 eV. Whether the flat cluster of six is the lower gave the observed wetting in 50 of 59 pairs, and wrongly said 'wets' in 9 and 'does not wet' in 0, while guessing that metals alone are wetted gets 50. No nitride, silica or passivated face was among these. A search of twice the effort from another seed, on 25 random pairs of this sort, ended over 0.1 eV lower for 8 of 129 structures and as much higher for 1 (by at most 1.2 eV, or 11% of that one's binding against free atoms). It found 6 forms that the first hadn't, and missed 3. With a denser mesh (and a metal one layer thicker) or a wider sheet, the binding per atom of 12 clusters of four against free atoms moved by at most 0.09 eV (2%). Heaped less flat moved by at most 0.11 eV (10% of its mean size), but for one case whose new search missed the lowest heap, by 2.0 eV.", "doubts": ["Some of these results are doubtful; see the notes after them."], "energies_eV": {"heaped less flat, for the whole cluster (positive if flat is lower)": {"PBEsol": 2.69, "r²SCAN+rVV10": 2.77, "RPBE": 2.29}, "binding per atom, against lone adatoms": {"PBEsol": 0.7, "r²SCAN+rVV10": 0.66, "RPBE": 0.72}, "binding of the last atom, against a lone adatom": {"PBEsol": 1.39, "r²SCAN+rVV10": 1.32, "RPBE": 1.59}, "energy per atom over the bulk metal": {"PBEsol": 0.6, "r²SCAN+rVV10": 0.47, "RPBE": 0.63}, "binding per atom, against free atoms": {"PBEsol": 7.11, "r²SCAN+rVV10": 6.29, "RPBE": 5.76}, "binding against two clusters, of 2 and 2 atoms": {"PBEsol": 1.79, "r²SCAN+rVV10": 1.87, "RPBE": 1.84}}, "agreement_on_the_sign": {"heaped less flat, for the whole cluster (positive if flat is lower)": "all 3 methods agree", "binding per atom, against lone adatoms": "all 2 methods agree"}, "reacted_over_the_lowest_intact_in_PBEsol_eV": -0.24, "structures_in_PBEsol": {"surface_cell_ang": [[12.1, 0.0], [0.0, 12.1]], "flat": {"shape": "planar", "raised_atoms": 0, "distances_between_neighbours_ang": [2.66, 2.66, 2.67, 2.67, 3.27], "each_atom's_nearest_in_the_slab_ang": ["W 2.62, W 2.78, W 2.79", "N 2.03", "W 2.62, W 2.79, W 2.79", "N 2.03"], "heights_over_the_clean_slab's_highest_atom_but_H_ang": [1.62, 1.64, 1.62, 1.64], "largest_move_of_a_slab_atom_but_H_ang": 0.39, "bader_charge_e": 1.35, "atoms'_Hirshfeld_moments_muB": [0.0, 0.0, 0.0, 0.0], "moment_of_the_cell_muB": 0.0, "work_function_eV": 3.64, "binding_within_the_cluster_lifted_off_and_frozen_eV": 12.29, "binding_of_that_frozen_cluster_to_the_slab_eV": 16.15, "distance_to_its_periodic_image_ang": 9.5, "atoms_from_its_middle_ang": ["Nb -1.16 -1.16 -0.01", "Nb -1.48 1.50 0.01", "Nb 1.16 1.16 -0.01", "Nb 1.48 -1.50 0.01"], "nearest_slab_atoms_ang": ["N 1.55 -1.55 -2.02", "N -1.55 1.55 -2.02", "W 0.00 0.00 -2.06", "W -3.03 -0.12 -1.80", "W 3.03 0.13 -1.80", "W -0.12 -3.03 -1.80", "W 0.12 3.03 -1.80", "W -3.06 3.06 -1.98", "W 3.06 -3.06 -1.98", "W -2.99 -2.99 -1.90", "W 2.99 2.99 -1.90"]}, "heaped": {"shape": "three-dimensional", "raised_atoms": 1, "distances_between_neighbours_ang": [2.24, 2.57, 2.57, 2.94, 2.94, 3.11], "each_atom's_nearest_in_the_slab_ang": ["W 2.75, W 2.90, W 2.90", "N 2.12", "N 2.12", "W 4.03"], "heights_over_the_clean_slab's_highest_atom_but_H_ang": [1.85, 1.7, 1.7, 3.5], "largest_move_of_a_slab_atom_but_H_ang": 0.33, "bader_charge_e": 1.25, "atoms'_Hirshfeld_moments_muB": [0.0, 0.0, 0.0, 0.0], "moment_of_the_cell_muB": 0.0, "work_function_eV": 3.85, "binding_within_the_cluster_lifted_off_and_frozen_eV": 13.71, "binding_of_that_frozen_cluster_to_the_slab_eV": 12.03, "distance_to_its_periodic_image_ang": 9.3, "atoms_from_its_middle_ang": ["Nb -1.15 -1.15 -0.33", "Nb -0.49 1.71 -0.49", "Nb 1.71 -0.49 -0.49", "Nb -0.08 -0.08 1.31"], "nearest_slab_atoms_ang": ["N 2.27 -0.86 -2.50", "N -0.86 2.27 -2.50", "W 0.71 0.71 -2.57", "W -2.34 -2.34 -2.51", "W 0.57 -2.32 -2.36", "W -2.32 0.57 -2.36", "W 0.79 3.78 -2.40", "W 3.78 0.79 -2.40", "N -0.84 -3.93 -2.19", "N -3.93 -0.84 -2.19"]}, "reacted": {"shape": "planar", "distances_between_neighbours_ang": [2.49, 2.63, 3.21, 3.21], "each_atom's_nearest_in_the_slab_ang": ["N 2.03", "W 2.57, W 2.65, W 2.90", "W 2.52, W 2.79", "N 1.95"], "heights_over_the_clean_slab's_highest_atom_but_H_ang": [1.69, 1.55, 1.65, 1.44], "slab_bonds_parted": {"N–W": 3}, "largest_move_of_a_slab_atom_but_H_ang": 1.86, "bader_charge_e": 1.68, "atoms'_Hirshfeld_moments_muB": [0.0, 0.0, 0.0, 0.0], "moment_of_the_cell_muB": 0.0, "work_function_eV": 3.63, "distance_to_its_periodic_image_ang": 6.9, "atoms_from_its_middle_ang": ["Nb 0.14 1.42 0.11", "Nb 0.24 -1.20 -0.03", "Nb 2.59 0.98 0.06", "Nb -2.97 -1.20 -0.14"], "nearest_slab_atoms_ang": ["N -3.06 -3.12 -0.47", "N -0.06 1.67 -1.89", "W 1.68 -0.26 -1.94", "W -1.38 -0.04 -1.77", "W -4.50 -0.09 -1.92", "W 1.72 2.92 -1.74", "W 1.38 -3.19 -1.81", "W 4.60 0.01 -1.81", "W -1.57 -3.18 -1.81", "W -4.53 -3.23 -1.78", "W -1.56 3.02 -1.97", "W 4.55 2.88 -1.87", "N 3.14 -1.72 -1.84"]}}, "lone_adatom": {"binding_against_the_free_atom_eV": {"PBEsol": 6.41, "r²SCAN+rVV10": 5.63, "RPBE": 5.04}, "in_PBEsol": {"each_atom's_nearest_in_the_slab_ang": ["W 2.60, W 2.60, W 2.66, W 2.66"], "heights_over_the_clean_slab's_highest_atom_but_H_ang": [1.32], "largest_move_of_a_slab_atom_but_H_ang": 0.11, "bader_charge_e": 0.34, "atoms'_Hirshfeld_moments_muB": [0.0], "moment_of_the_cell_muB": 0.0, "work_function_eV": 3.71}}, "free_atom's_unpaired_electrons": {"PBEsol": 5.0, "r²SCAN+rVV10": 5.0, "RPBE": 5.0}, "bulk_metal_cohesive_energy_eV": {"PBEsol": 7.7, "r²SCAN+rVV10": 6.76, "RPBE": 6.39}, "clean_slab_in_PBEsol": {"work_function_eV": 4.0}, "other_runs": "Those of the lone adatom, the clean slab and the other references are in this pair's record of two atoms, and each smaller cluster's in its own.", "notes_on_the_results": {"doubts": ["With 1, 2, 3 and 4 Nb a reacted structure lies lower in PBEsol, so the intact ones that the energies use are only metastable.", "The program questioned the state or energy of the flat cluster in r²SCAN+rVV10 (lower_energy_magnetic_state, unconfirmed_state) and the free atom in PBEsol (fractionally_occupied_shell).", "The clean slab is magnetic in r²SCAN+rVV10, which may be an artefact, and the energies there include whatever of that magnetism the metal quenches."]}, "run_times": ["relaxations with a learned potential, and not DFT, 5 runs (100 atoms): 1 to 23 s each on one shared H100.", "search for a cluster's structures on the learned potential PET-MAD-S v1.6.0 (100 atoms): 753 s on 8 vCPUs (AMD EPYC).", "search for a cluster's structures on the learned potential PET-OMat-S v1.0.0 (100 atoms): 444 s on 8 vCPUs (Intel Xeon).", "PBEsol points of a first look at a cluster, in the DFT code, 7 runs (100 atoms): 11 to 12 s each on one H100.", "PBEsol points of a first look at a cluster (first steps chosen on PET-MAD-S v1.6.0, corrected to them), in the DFT code, 7 runs (100 atoms): 19 to 26 s each on one H100.", "PBEsol points of a first look at a cluster (first steps chosen on PET-OMat-S v1.0.0, corrected to them), in the DFT code, 8 runs (100 atoms): 17 to 22 s each on one H100.", "PBEsol points that relax a cluster (first steps chosen on PET-MAD-S v1.6.0, corrected to them), in the DFT code, 5 runs (100 atoms): 23 to 40 s each on one H100.", "PBEsol points that relax a cluster, in the DFT code (100 atoms): 14 s on one H100.", "PBEsol points that relax a cluster (first steps chosen on PET-OMat-S v1.0.0, corrected to them), in the DFT code, 3 runs (100 atoms): 15 to 24 s each on one H100.", "PBEsol points that relax a cluster, with the search for lower states (first steps chosen on PET-MAD-S v1.6.0, corrected to them), in the DFT code, 3 runs (100 atoms): 49 to 58 s each on one H100.", "PBEsol points that relax a cluster, with the search for lower states, in the DFT code (100 atoms): 42 s on one H100.", "r²SCAN+rVV10 points that relax a cluster, with the search for lower states (first steps chosen on PET-MAD-S v1.6.0, corrected to them), in the DFT code, 2 runs (100 atoms): 113 to 139 s each on one H100.", "RPBE points that relax a cluster, with the search for lower states (first steps chosen on PET-MAD-S v1.6.0, corrected to them), in the DFT code, 2 runs (100 atoms): 75 to 102 s each on one H100.", "PBEsol single points of a cluster lifted off its slab, with the search for lower states, in the DFT code, 2 runs (4 atoms): 10 to 13 s each on one H100."]}